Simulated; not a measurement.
{"material": "R-3 Zn₂SiO₄(21-31) on I-42d SiO₂(101)", "family": "junctions of semiconductors and insulators", "design": {"substrate": "SiO2 I-42d", "film": "Zn2SiO4", "fit": 1}, "method": "One abrupt interface between two stoichiometric slabs in vacuum, at 0 K, with the film strained to the substrate. Indices are on the axes of each space group's standard setting. Each crystal was relaxed beforehand in r²SCAN+rVV10 in VASP. The learned potential PET-MAD ranked its faces and endings, and with D3 chose the arrangement, and but for magnetic metals and some other magnets set the film's thinning and inner displacements and each slab's far face, which DFT holds as they are. r²SCAN+rVV10 in our DFT code (PAW, 480 eV, dipole correction) relaxed up to 6 Å on each side of the interface, and the same atoms of each slab alone, for up to three pairs of endings. The values are those of the pair with the highest work of separation less the cost of its two cuts, which is the potential's less what the bare slabs gain in DFT. Band edges are those of the unstrained bulk crystals in HSE06, plus any spin–orbit shift from r²SCAN in VASP, lined up by the atoms' potentials in each slab's middle, and followed to the interface along any field there.", "check_against_measurements": {"summary": "The valence offsets were compared with published measurements on 103 pairs, whatever face was measured, and the conduction offsets on 40, many of them derived from measured gaps. They were 0.91 and 0.93 eV off (root mean square). Half of the valence offsets were within 0.38 eV, but 19 missed by over 1 eV, and the worst by 3.9 eV. Sorted afterwards, those with a face that is said to be made neutral by a partly filled plane, or with a warning of a field, did no better than predicting no change, and those with a gap of over 6 eV were about 1.2 eV off. The work and the dipole are unchecked. About a fifth of the library was added after this comparison: most of its magnets, ordered alloys and semimetals, every crystal of over 24 atoms, and those with Pr, Nd or a noble gas.", "properties": {"valence offset": {"bar": "missed, with a mean error in a change of 0.92 eV, against a bar of 0.35 and 1.76 for predicting no change", "least_change_taken_as_resolved": "0.95 eV"}, "conduction offset": {"bar": "missed, with a mean error in a change of 0.70 eV, against a bar of 0.35 and 1.42 for predicting no change", "least_change_taken_as_resolved": "0.95 eV"}}}, "known_limit": "Our DFT code often warns that a k-mesh, which is shifted off Γ, lacks the crystal's symmetry. For 107 bulk crystals with that warning, the HSE06 gaps were within 0.1 eV of VASP's. Its effect on the slabs is untested.", "warnings": ["Only those faces of Zn₂SiO₄ that have small cells were tried, so it may have one of lower energy.", "Nothing tests how far the two crystals would react in time, or whether this interface could be grown. Other faces, endings or oxygen contents can give very different values."], "caution": "Some of these results are doubtful; see the notes after them.", "substrate": {"formula": "SiO2", "space_group": "I-42d", "lattice_lengths_A": [4.886, 4.886, 7.298], "face": "(101)", "cells_in_the_ending": 2, "outer_planes_before_relaxing": "O, Si₂O₂ at 1.6 Å, O₂ at 2.0 Å, Si₂O₂ at 2.5 Å", "on_the_relaxed_bare_face": "each element's outermost atom lies at a depth of 0.0 Å for O and 1.1 Å for Si", "hse06_gap_eV": 7.83, "r2scan_rvv10_gap_without_spin_orbit_coupling_eV": 6.53, "spin_orbit_coupling_included": false, "bare_ionisation_energy_eV": 9.94, "bare_electron_affinity_eV": 2.12}, "film": {"formula": "Zn2SiO4", "space_group": "R-3", "lattice_lengths_A": [13.916, 13.916, 9.281], "face": "(21-31)", "cells_in_the_ending": 1, "outer_planes_before_relaxing": "Zn₂, Zn₂O₄ at 0.5 Å, ZnO₃ at 0.9 Å, ZnO at 1.1 Å (the cut goes through a plane of Zn₃, and leaves it partly filled, with Zn₂)", "on_the_relaxed_bare_face": "each element's outermost atom lies at a depth of 0.0 Å for O, 0.4 Å for Zn and 1.0 Å for Si", "note": "The lattice lengths are the unstrained crystal's, and the bare levels the strained film's.", "hse06_gap_eV": 4.85, "r2scan_rvv10_gap_without_spin_orbit_coupling_eV": 3.43, "spin_orbit_coupling_included": true, "bare_ionisation_energy_eV": 8.3, "bare_electron_affinity_eV": 3.45}, "fit": "1 cell of Zn₂SiO₄(21-31) on 6 of SiO₂(101), with [1-10-1] along [10-1], in 128.7 Å² and 390 atoms; the film is strained by +3.5% and −2.0% in the plane and −0.9% along its normal", "values": {"valence_offset_eV": 1.3, "conduction_offset_eV": -1.67, "work_of_separation_J_per_m2": 1.23, "shortest_distance_across_A": 1.61, "interface_dipole_eV": -0.34, "alignment": "straddling (type I), with the lower conduction edge in Zn₂SiO₄ and the higher valence edge in Zn₂SiO₄"}, "standard_errors": {}, "definitions": {"valence_offset_eV": "The film's valence edge less the substrate's.", "conduction_offset_eV": "The film's conduction edge less the substrate's.", "work_of_separation_J_per_m2": "The energy to part the interface into two relaxed slabs, with the film still strained.", "shortest_distance_across_A": "The shortest distance between an atom of the substrate and one of the film.", "interface_dipole_eV": "How far joining raises the film's levels against the substrate's, from where a common vacuum level puts them."}, "search": ["the learned potential PET-MAD, with D3's dispersion, relaxed 64 placings of 2 pairs of endings, and has a work of separation of 2.27 J/m² for this one", "SiO₂(101) is made neutral by a partly filled outer plane, and ends, before relaxing and in 2 cells of its face, in O, Si₂O₂ at 1.6 Å, O₂ at 2.0 Å, Si₂O₂ at 2.5 Å", "Zn₂SiO₄ ends, before relaxing and in one cell of its face, in Zn₂, Zn₂O₄ at 0.5 Å, ZnO₃ at 0.9 Å, ZnO at 1.1 Å (the cut goes through a plane of Zn₃, and leaves it partly filled, with Zn₂)"], "other_endings": ["in the same DFT with SiO₂ ending in O, O at 0.4 Å, Si₂O at 0.9 Å, O₂ at 2.5 Å, which ranks 0.45 J/m² behind: valence offset +1.38 eV, conduction offset −1.60 eV, dipole −3.94 eV and work of separation 1.76 J/m², with a bare ionisation energy of 13.61 eV for SiO₂ and O–Si nearest across (its joined cell's furthest atom, of Zn, moved 2.28 Å; less sure, for a field in a slab, states deep in a bare slab's gap, a rearranged joined cell, a rearranged bare slab and a slab that may have changed form)"], "bonding": "shortest distance across 1.61 Å (O–Si, the film's atom first); contacts within 1.17 times their covalent radii and 0.7 Å of both atoms' shortest: O–Si 2.3 per nm² at 1.61–1.64 Å, Zn–O 3.9 per nm² at 1.86–1.98 Å", "structure": {"cell_A": [[0.0, 8.782, 0.0], [-14.657, 0.0, 0.0], [0.0, 0.0, 53.76]], "symbols": "O Si Si O O O O O O Si Si O O Si Si O O O O O O Si Si O O Si Si O O O O O O Si Si O O Si Si O O O O O O Si Si O O Si Si O O O O O O Si Si O O Si Si O O O O O O Si Si O O Si Si O O O O O O Si Si O O Si Si O O O O O O Si Si O O Si Si O O O O O O Si Si O O Si Si O O O O O O Si Si O O Si Si O O O O O O Si Si O O Si Si O O O O O O Si Si O O Si Si O O O O O O Si Si O O Si Si O O O O O O Si Si O O Si Si O O O O O O Si Si O Zn Zn O O O Zn O Zn O O O Zn O Zn Si Si O O O O Si Si O O O O Si Si Zn O Zn O O O Zn O Zn O O O Zn Zn Zn Zn O O O Zn O Zn O O O Zn O Zn Si Si O O O O Si Si O O O O Si Si Zn O Zn O O O Zn O Zn O O O Zn Zn Zn Zn O O O Zn O Zn O O O Zn O Zn Si Si O O O O Si Si O O O O Si Si Zn O Zn O O O Zn O Zn O O O Zn Zn Zn Zn O O O Zn O Zn O O O Zn O Zn Si Si O O O O Si Si O O O O Si Si Zn O Zn O O O Zn O Zn O O O Zn Zn Zn Zn O O O Zn O Zn O O O Zn O Zn Si Si O O O O Si Si O O O O Si Si Zn O Zn O O O Zn O Zn O O O Zn Zn", "substrate_atoms": 180, "positions_from_the_learned_potential_A": [[-6.8, 2.51, 6.93], [-10.04, 6.59, 8.98], [-7.37, 2.22, 8.32], [-6.22, 5.54, 8.53], [-8.61, 1.14, 8.5], [-8.03, 3.58, 9.1], [-5.52, 8.09, 9.02], [-8.59, 6.15, 9.35], [-6.24, 1.76, 9.47], [-7.44, 4.97, 9.49], [-4.94, 0.84, 9.48], [-6.82, 5.14, 10.97], [-9.27, 0.66, 10.99], [-9.77, 0.63, 12.52], [-7.33, 5.02, 12.52], [-6.11, 8.36, 12.59], [-8.55, 3.97, 12.59], [-7.86, 6.46, 13.03], [-5.41, 2.07, 13.03], [-8.55, 0.16, 13.47], [-6.11, 4.56, 13.47], [-7.33, 7.9, 13.54], [-4.89, 3.5, 13.54], [-6.8, 7.82, 15.06], [-9.24, 3.43, 15.06], [-9.77, 3.35, 16.58], [-7.33, 7.74, 16.58], [-6.11, 2.3, 16.65], [-8.55, 6.69, 16.65], [-7.86, 0.39, 17.09], [-5.41, 4.78, 17.09], [-8.55, 2.88, 17.53], [-6.11, 7.27, 17.53], [-7.33, 1.83, 17.6], [-4.89, 6.22, 17.6], [-6.8, 1.75, 19.12], [-9.24, 6.14, 19.12], [-9.77, 6.06, 20.64], [-7.33, 1.67, 20.64], [-6.11, 5.01, 20.71], [-8.55, 0.62, 20.71], [-7.86, 3.11, 21.15], [-5.41, 7.5, 21.15], [-8.55, 5.61, 21.57], [-6.1, 1.19, 21.61], [-7.34, 4.57, 21.65], [-4.87, 0.14, 21.66], [-6.88, 4.61, 23.2], [-9.16, 8.74, 23.14], [-9.55, 8.71, 24.7], [-7.54, 4.46, 24.66], [-5.86, 7.64, 24.77], [-9.03, 3.83, 24.48], [-7.6, 5.84, 25.51], [-5.09, 1.38, 25.19], [-8.29, 8.32, 25.62], [-6.59, 3.44, 25.46], [-7.04, 7.33, 25.85], [-5.07, 2.96, 25.48], [-9.45, 3.15, 26.94], [-1.91, 2.51, 6.93], [-5.15, 6.59, 8.98], [-2.48, 2.22, 8.32], [-1.34, 5.54, 8.53], [-3.72, 1.14, 8.5], [-3.14, 3.58, 9.1], [-0.63, 8.09, 9.02], [-3.71, 6.15, 9.35], [-1.35, 1.76, 9.47], [-2.56, 4.97, 9.49], [-0.05, 0.84, 9.48], [-1.93, 5.14, 10.97], [-4.38, 0.66, 10.99], [-4.89, 0.63, 12.52], [-2.44, 5.02, 12.52], [-1.22, 8.36, 12.59], [-3.66, 3.97, 12.59], [-2.97, 6.46, 13.03], [-0.53, 2.07, 13.03], [-3.66, 0.16, 13.47], [-1.22, 4.56, 13.47], [-2.44, 7.9, 13.54], [-0.0, 3.5, 13.54], [-1.92, 7.82, 15.06], [-4.36, 3.43, 15.06], [-4.89, 3.35, 16.58], [-2.44, 7.74, 16.58], [-1.22, 2.3, 16.65], [-3.66, 6.69, 16.65], [-2.97, 0.39, 17.09], [-0.53, 4.78, 17.09], [-3.66, 2.88, 17.53], [-1.22, 7.27, 17.53], [-2.44, 1.83, 17.6], [-0.0, 6.22, 17.6], [-1.92, 1.75, 19.12], [-4.36, 6.14, 19.12], [-4.89, 6.06, 20.64], [-2.44, 1.67, 20.64], [-1.22, 5.01, 20.71], [-3.66, 0.62, 20.71], [-2.97, 3.11, 21.15], [-0.53, 7.5, 21.15], [-3.67, 5.62, 21.56], [-1.21, 1.2, 21.6], [-2.46, 4.57, 21.63], [-14.65, 0.13, 21.7], [-2.01, 4.66, 23.17], [-4.21, 0.01, 23.15], [-4.66, 8.7, 24.69], [-2.7, 4.44, 24.6], [-0.99, 7.7, 25.41], [-4.18, 3.79, 24.41], [-2.85, 5.82, 25.46], [-0.12, 1.44, 25.28], [-3.47, 8.35, 25.77], [-1.75, 3.42, 25.37], [-2.35, 7.2, 26.13], [-0.18, 3.05, 25.47], [-4.34, 3.12, 26.93], [-11.68, 2.51, 6.93], [-0.27, 6.59, 8.98], [-12.25, 2.22, 8.32], [-11.11, 5.54, 8.53], [-13.49, 1.14, 8.5], [-12.92, 3.58, 9.1], [-10.41, 8.09, 9.02], [-13.48, 6.15, 9.35], [-11.12, 1.76, 9.47], [-12.33, 4.97, 9.49], [-9.82, 0.84, 9.48], [-11.7, 5.14, 10.97], [-14.15, 0.66, 10.99], [0.0, 0.63, 12.52], [-12.21, 5.02, 12.52], [-10.99, 8.36, 12.59], [-13.44, 3.97, 12.59], [-12.74, 6.46, 13.03], [-10.3, 2.07, 13.03], [-13.44, 0.16, 13.47], [-10.99, 4.56, 13.47], [-12.21, 7.9, 13.54], [-9.77, 3.5, 13.54], [-11.69, 7.82, 15.06], [-14.13, 3.43, 15.06], [0.0, 3.35, 16.58], [-12.21, 7.74, 16.58], [-10.99, 2.3, 16.65], [-13.44, 6.69, 16.65], [-12.74, 0.39, 17.09], [-10.3, 4.78, 17.09], [-13.44, 2.88, 17.53], [-10.99, 7.27, 17.53], [-12.21, 1.83, 17.6], [-9.77, 6.22, 17.6], [-11.69, 1.75, 19.12], [-14.13, 6.14, 19.12], [0.0, 6.06, 20.64], [-12.21, 1.67, 20.64], [-10.99, 5.01, 20.71], [-13.44, 0.62, 20.71], [-12.74, 3.11, 21.15], [-10.3, 7.5, 21.15], [-13.44, 5.61, 21.57], [-10.99, 1.2, 21.6], [-12.22, 4.56, 21.63], [-9.76, 0.14, 21.65], [-11.71, 4.54, 23.14], [-14.22, 8.66, 23.28], [-14.5, 8.72, 24.88], [-12.52, 4.36, 24.53], [-10.76, 7.66, 24.93], [-13.95, 3.69, 24.22], [-12.65, 5.83, 25.22], [-10.05, 1.39, 25.09], [-13.22, 8.27, 25.85], [-11.53, 3.44, 25.41], [-12.0, 7.16, 25.81], [-10.0, 2.94, 25.45], [-14.18, 3.66, 26.76], [-14.57, 5.35, 46.3], [-6.69, 3.34, 46.48], [-4.8, 4.18, 46.74], [-8.25, 2.28, 46.56], [-12.89, 5.33, 46.83], [-4.49, 5.96, 46.34], [-12.39, 7.93, 46.51], [-11.74, 0.81, 46.11], [-2.9, 2.29, 46.34], [-3.29, 7.34, 46.34], [-7.75, 5.09, 46.02], [-9.6, 4.6, 45.77], [-12.73, 2.37, 46.01], [-1.54, 1.34, 45.58], [-12.29, 6.49, 45.86], [-4.09, 3.1, 45.66], [-1.46, 5.66, 45.47], [-5.45, 2.3, 45.27], [-10.75, 6.07, 45.46], [-9.96, 0.47, 45.35], [-8.96, 1.77, 45.21], [-2.19, 7.14, 45.2], [-1.06, 8.34, 45.18], [-0.37, 2.66, 44.69], [-5.71, 6.28, 44.85], [-9.9, 3.05, 44.75], [-7.19, 5.69, 44.6], [-13.39, 2.42, 44.56], [-9.91, 7.52, 44.44], [-13.28, 6.5, 44.48], [-1.57, 4.13, 44.17], [-3.47, 3.86, 44.31], [-7.91, 1.38, 44.01], [-8.11, 6.9, 44.0], [-14.19, 8.15, 43.93], [-13.07, 0.94, 43.85], [-6.47, 2.62, 43.66], [-12.75, 3.55, 43.56], [-2.83, 7.06, 43.7], [-7.2, 4.44, 43.53], [-4.7, 6.79, 43.3], [-10.86, 3.47, 43.12], [-7.48, 8.51, 43.1], [-13.47, 5.25, 42.98], [-10.87, 7.54, 42.72], [-0.7, 4.89, 42.61], [-5.6, 8.37, 42.6], [-11.76, 0.48, 42.48], [-5.1, 2.2, 42.36], [-3.95, 3.73, 42.39], [-10.09, 5.04, 42.25], [-10.42, 1.84, 42.16], [-0.29, 8.26, 42.06], [-2.14, 7.65, 41.99], [-4.84, 5.4, 41.97], [-8.25, 4.59, 41.89], [-4.92, 0.73, 41.68], [-10.92, 6.31, 41.63], [-8.44, 0.14, 41.45], [-12.46, 5.83, 41.41], [-3.34, 0.37, 41.42], [-2.41, 3.46, 41.16], [-1.36, 4.71, 41.13], [-9.22, 1.54, 41.12], [-8.16, 2.79, 41.08], [-7.23, 5.88, 40.83], [-12.77, 0.42, 40.83], [-2.13, 6.11, 40.79], [-14.31, 8.72, 40.61], [-5.65, 5.52, 40.57], [-2.36, 1.66, 40.34], [-5.72, 0.9, 40.26], [-8.42, 7.37, 40.26], [-10.26, 6.74, 40.2], [-0.18, 4.39, 40.05], [-0.51, 1.17, 39.96], [-6.67, 2.55, 39.84], [-5.47, 4.08, 39.8], [-13.47, 5.73, 39.74], [-4.99, 6.69, 39.65], [-9.91, 1.36, 39.65], [-14.35, 7.46, 39.56], [-11.78, 1.0, 39.28], [-3.12, 6.53, 39.16], [-14.52, 2.76, 39.03], [-5.86, 8.29, 38.91], [-3.29, 1.82, 38.63], [-7.72, 7.92, 38.54], [-12.65, 2.59, 38.54], [-4.17, 3.55, 38.45], [-12.17, 5.2, 38.38], [-10.97, 6.73, 38.36], [-2.47, 8.11, 38.23], [-2.8, 4.89, 38.14], [-7.38, 2.54, 37.99], [-9.22, 1.91, 37.93], [-11.92, 8.39, 37.93], [-0.62, 7.62, 37.85], [-11.99, 3.76, 37.62], [-3.33, 0.56, 37.58], [-0.85, 3.17, 37.4], [-4.86, 0.08, 37.36], [-10.41, 3.4, 37.37], [-9.48, 6.49, 37.11], [-8.42, 7.74, 37.07], [-1.63, 4.57, 37.06], [-0.57, 5.82, 37.03], [-14.3, 0.13, 36.77], [-5.18, 3.45, 36.78], [-9.2, 0.36, 36.74], [-6.71, 2.97, 36.56], [-12.72, 8.55, 36.51], [-9.42, 4.7, 36.28], [-12.78, 3.93, 36.2], [-0.82, 1.62, 36.2], [-2.67, 0.99, 36.15], [-7.25, 7.42, 35.99], [-7.57, 4.21, 35.91], [-13.73, 5.59, 35.78], [-12.53, 7.11, 35.75], [-5.87, 8.77, 35.69], [-12.05, 0.95, 35.6], [-2.32, 4.39, 35.59], [-6.75, 1.72, 35.51], [-4.18, 4.03, 35.23], [-10.18, 0.78, 35.11], [-6.93, 5.79, 34.97], [-12.92, 2.54, 34.86], [-10.35, 4.85, 34.58], [-0.13, 2.17, 34.49], [-5.06, 5.62, 34.48], [-11.23, 6.58, 34.39], [-4.57, 8.24, 34.33], [-3.37, 0.98, 34.3], [-9.53, 2.36, 34.18], [-9.86, 7.93, 34.09], [-14.44, 5.57, 33.94], [-1.63, 4.94, 33.88], [-4.33, 2.64, 33.88], [-7.69, 1.87, 33.8], [-4.39, 6.8, 33.57], [-10.39, 3.6, 33.52], [-7.91, 6.21, 33.34], [-11.93, 3.11, 33.3], [-2.81, 6.44, 33.31], [-1.89, 0.74, 33.05], [-0.83, 1.99, 33.02], [-8.69, 7.61, 33.01], [-7.63, 0.08, 32.97], [-6.7, 3.16, 32.72], [-12.24, 6.49, 32.73], [-1.6, 3.4, 32.69], [-13.78, 6.01, 32.5], [-5.11, 2.79, 32.43], [-1.87, 7.73, 32.15], [-5.12, 7.01, 32.13], [-7.86, 4.65, 32.19], [-9.71, 4.07, 32.14], [-14.28, 1.67, 31.99], [-0.0, 7.26, 31.91], [-6.21, 8.59, 31.65], [-4.97, 1.34, 31.66], [-12.99, 3.05, 31.59], [-4.41, 3.95, 31.51], [-9.32, 7.46, 31.52], [-13.8, 4.81, 31.4], [-11.2, 7.24, 31.33], [-2.5, 3.78, 30.99], [-13.96, 0.04, 31.01], [-5.19, 5.63, 30.82], [-2.73, 7.77, 30.35], [-7.09, 5.41, 30.6], [-12.07, 8.76, 30.54], [-3.68, 0.72, 30.3], [-11.6, 2.56, 30.27], [-10.52, 4.16, 30.39], [-1.86, 5.31, 29.87], [-2.25, 2.04, 30.14], [-6.83, 8.31, 29.82], [-8.75, 7.86, 29.65], [-11.27, 5.94, 29.91], [-14.65, 4.94, 29.59], [-11.37, 1.09, 29.57], [-2.73, 6.56, 29.26], [-0.22, 0.38, 29.34], [-4.24, 5.94, 29.12], [-9.81, 0.74, 29.28], [-8.86, 3.79, 29.44], [-7.74, 4.99, 29.18], [-1.0, 1.81, 29.07], [-14.55, 3.0, 29.34], [-13.66, 6.44, 28.69], [-4.62, 0.4, 28.58], [-8.72, 6.18, 28.58], [-6.22, 0.05, 28.39], [-12.13, 5.95, 28.53], [-8.59, 2.09, 28.37], [-12.27, 1.1, 28.18], [-13.63, 8.42, 28.08], [-2.23, 7.02, 27.74], [-6.71, 4.46, 28.12], [-7.02, 1.29, 27.84], [-12.99, 2.89, 27.94], [-11.78, 4.47, 28.0], [-4.89, 4.56, 28.01], [-11.52, 6.98, 27.37], [-1.65, 1.66, 27.61], [-6.38, 7.56, 27.31], [-3.46, 1.42, 27.42], [-9.85, 4.82, 27.73]], "relaxed_positions_A": [[-6.8, 2.51, 6.93], [-10.04, 6.59, 8.98], [-7.37, 2.22, 8.32], [-6.22, 5.54, 8.53], [-8.61, 1.14, 8.5], [-8.03, 3.58, 9.1], [-5.52, 8.09, 9.02], [-8.59, 6.15, 9.35], [-6.24, 1.76, 9.47], [-7.44, 4.97, 9.49], [-4.94, 0.84, 9.48], [-6.82, 5.14, 10.97], [-9.27, 0.66, 10.99], [-9.77, 0.63, 12.52], [-7.33, 5.02, 12.52], [-6.11, 8.36, 12.59], [-8.55, 3.97, 12.59], [-7.86, 6.46, 13.03], [-5.41, 2.07, 13.03], [-8.55, 0.16, 13.47], [-6.11, 4.56, 13.47], [-7.33, 7.9, 13.54], [-4.89, 3.5, 13.54], [-6.8, 7.82, 15.06], [-9.24, 3.43, 15.06], [-9.77, 3.35, 16.58], [-7.33, 7.74, 16.58], [-6.11, 2.3, 16.65], [-8.55, 6.69, 16.65], [-7.86, 0.39, 17.09], [-5.41, 4.78, 17.09], [-8.55, 2.88, 17.53], [-6.11, 7.27, 17.53], [-7.33, 1.83, 17.6], [-4.89, 6.22, 17.6], [-6.8, 1.75, 19.12], [-9.24, 6.14, 19.12], [-9.77, 6.06, 20.64], [-7.33, 1.67, 20.64], [-6.11, 5.01, 20.71], [-8.55, 0.62, 20.71], [-7.86, 3.11, 21.15], [-5.41, 7.5, 21.15], [-8.55, 5.61, 21.57], [-6.1, 1.19, 21.61], [-7.34, 4.56, 21.65], [-4.87, 0.14, 21.66], [-6.88, 4.61, 23.2], [-9.15, 8.74, 23.14], [-9.54, 8.7, 24.7], [-7.54, 4.45, 24.67], [-5.86, 7.63, 24.76], [-9.03, 3.82, 24.49], [-7.6, 5.83, 25.51], [-5.1, 1.37, 25.19], [-8.29, 8.32, 25.61], [-6.59, 3.43, 25.47], [-7.04, 7.32, 25.85], [-5.07, 2.94, 25.5], [-9.45, 3.13, 26.94], [-1.91, 2.51, 6.93], [-5.15, 6.59, 8.98], [-2.48, 2.22, 8.32], [-1.34, 5.54, 8.53], [-3.72, 1.14, 8.5], [-3.14, 3.58, 9.1], [-0.63, 8.09, 9.02], [-3.71, 6.15, 9.35], [-1.35, 1.76, 9.47], [-2.56, 4.97, 9.49], [-0.05, 0.84, 9.48], [-1.93, 5.14, 10.97], [-4.38, 0.66, 10.99], [-4.89, 0.63, 12.52], [-2.44, 5.02, 12.52], [-1.22, 8.36, 12.59], [-3.66, 3.97, 12.59], [-2.97, 6.46, 13.03], [-0.53, 2.07, 13.03], [-3.66, 0.16, 13.47], [-1.22, 4.56, 13.47], [-2.44, 7.9, 13.54], [0.0, 3.5, 13.54], [-1.92, 7.82, 15.06], [-4.36, 3.43, 15.06], [-4.89, 3.35, 16.58], [-2.44, 7.74, 16.58], [-1.22, 2.3, 16.65], [-3.66, 6.69, 16.65], [-2.97, 0.39, 17.09], [-0.53, 4.78, 17.09], [-3.66, 2.88, 17.53], [-1.22, 7.27, 17.53], [-2.44, 1.83, 17.6], [0.0, 6.22, 17.6], [-1.92, 1.75, 19.12], [-4.36, 6.14, 19.12], [-4.89, 6.06, 20.64], [-2.44, 1.67, 20.64], [-1.22, 5.01, 20.71], [-3.66, 0.62, 20.71], [-2.97, 3.11, 21.15], [-0.53, 7.5, 21.15], [-3.67, 5.62, 21.56], [-1.21, 1.2, 21.6], [-2.46, 4.57, 21.64], [-14.65, 0.13, 21.7], [-2.01, 4.66, 23.18], [-4.21, 0.01, 23.15], [-4.66, 8.69, 24.69], [-2.7, 4.43, 24.61], [-0.98, 7.69, 25.4], [-4.18, 3.78, 24.43], [-2.84, 5.81, 25.46], [-0.11, 1.43, 25.28], [-3.46, 8.33, 25.76], [-1.75, 3.4, 25.36], [-2.34, 7.19, 26.13], [-0.17, 3.04, 25.47], [-4.34, 3.11, 26.94], [-11.68, 2.51, 6.93], [-0.27, 6.59, 8.98], [-12.25, 2.22, 8.32], [-11.11, 5.54, 8.53], [-13.49, 1.14, 8.5], [-12.92, 3.58, 9.1], [-10.41, 8.09, 9.02], [-13.48, 6.15, 9.35], [-11.12, 1.76, 9.47], [-12.33, 4.97, 9.49], [-9.82, 0.84, 9.48], [-11.7, 5.14, 10.97], [-14.15, 0.66, 10.99], [0.0, 0.63, 12.52], [-12.21, 5.02, 12.52], [-10.99, 8.36, 12.59], [-13.44, 3.97, 12.59], [-12.74, 6.46, 13.03], [-10.3, 2.07, 13.03], [-13.44, 0.16, 13.47], [-10.99, 4.56, 13.47], [-12.21, 7.9, 13.54], [-9.77, 3.5, 13.54], [-11.69, 7.82, 15.06], [-14.13, 3.43, 15.06], [0.0, 3.35, 16.58], [-12.21, 7.74, 16.58], [-10.99, 2.3, 16.65], [-13.44, 6.69, 16.65], [-12.74, 0.39, 17.09], [-10.3, 4.78, 17.09], [-13.44, 2.88, 17.53], [-10.99, 7.27, 17.53], [-12.21, 1.83, 17.6], [-9.77, 6.22, 17.6], [-11.69, 1.75, 19.12], [-14.13, 6.14, 19.12], [0.0, 6.06, 20.64], [-12.21, 1.67, 20.64], [-10.99, 5.01, 20.71], [-13.44, 0.62, 20.71], [-12.74, 3.11, 21.15], [-10.3, 7.5, 21.15], [-13.43, 5.62, 21.57], [-10.99, 1.2, 21.6], [-12.22, 4.56, 21.63], [-9.76, 0.14, 21.66], [-11.71, 4.54, 23.14], [-14.21, 8.66, 23.27], [-14.49, 8.71, 24.88], [-12.51, 4.36, 24.53], [-10.75, 7.64, 24.92], [-13.95, 3.68, 24.22], [-12.64, 5.82, 25.22], [-10.06, 1.37, 25.09], [-13.2, 8.27, 25.83], [-11.53, 3.43, 25.41], [-11.99, 7.16, 25.8], [-10.0, 2.92, 25.45], [-14.16, 3.66, 26.74], [-14.57, 5.35, 46.29], [-6.7, 3.34, 46.48], [-4.8, 4.18, 46.74], [-8.25, 2.28, 46.55], [-12.89, 5.34, 46.83], [-4.49, 5.96, 46.33], [-12.4, 7.93, 46.51], [-11.74, 0.81, 46.1], [-2.9, 2.29, 46.33], [-3.29, 7.35, 46.33], [-7.75, 5.09, 46.01], [-9.6, 4.6, 45.77], [-12.73, 2.37, 46.0], [-1.55, 1.35, 45.57], [-12.29, 6.49, 45.86], [-4.09, 3.11, 45.66], [-1.46, 5.67, 45.46], [-5.45, 2.3, 45.26], [-10.75, 6.08, 45.45], [-9.97, 0.48, 45.35], [-8.97, 1.77, 45.2], [-2.19, 7.14, 45.2], [-1.06, 8.34, 45.18], [-0.37, 2.66, 44.68], [-5.71, 6.29, 44.84], [-9.9, 3.06, 44.74], [-7.19, 5.69, 44.59], [-13.39, 2.42, 44.55], [-9.91, 7.53, 44.44], [-13.28, 6.51, 44.47], [-1.57, 4.13, 44.17], [-3.47, 3.87, 44.3], [-7.91, 1.39, 44.01], [-8.12, 6.9, 43.99], [-14.19, 8.15, 43.92], [-13.07, 0.95, 43.84], [-6.47, 2.62, 43.66], [-12.75, 3.55, 43.55], [-2.83, 7.06, 43.69], [-7.2, 4.45, 43.52], [-4.7, 6.8, 43.29], [-10.87, 3.47, 43.12], [-7.48, 8.52, 43.09], [-13.47, 5.26, 42.97], [-10.87, 7.54, 42.71], [-0.7, 4.89, 42.61], [-5.6, 8.37, 42.59], [-11.76, 0.48, 42.48], [-5.1, 2.2, 42.35], [-3.95, 3.74, 42.38], [-10.09, 5.04, 42.25], [-10.42, 1.84, 42.16], [-0.29, 8.26, 42.05], [-2.14, 7.66, 41.98], [-4.84, 5.4, 41.96], [-8.25, 4.59, 41.88], [-4.92, 0.73, 41.67], [-10.92, 6.32, 41.62], [-8.44, 0.14, 41.44], [-12.46, 5.83, 41.4], [-3.34, 0.37, 41.41], [-2.42, 3.46, 41.15], [-1.36, 4.71, 41.12], [-9.22, 1.54, 41.11], [-8.16, 2.79, 41.07], [-7.23, 5.88, 40.82], [-12.78, 0.42, 40.83], [-2.13, 6.12, 40.79], [-14.31, 8.72, 40.61], [-5.65, 5.52, 40.56], [-2.36, 1.67, 40.33], [-5.72, 0.9, 40.25], [-8.42, 7.38, 40.25], [-10.26, 6.74, 40.19], [-0.18, 4.39, 40.04], [-0.51, 1.18, 39.95], [-6.67, 2.56, 39.83], [-5.47, 4.08, 39.8], [-13.47, 5.74, 39.74], [-4.99, 6.7, 39.65], [-9.91, 1.36, 39.64], [-14.35, 7.47, 39.55], [-11.78, 1.0, 39.27], [-3.12, 6.53, 39.16], [-14.52, 2.76, 39.02], [-5.86, 8.29, 38.9], [-3.29, 1.82, 38.62], [-7.73, 7.93, 38.54], [-12.65, 2.59, 38.53], [-4.17, 3.55, 38.44], [-12.17, 5.21, 38.38], [-10.97, 6.73, 38.35], [-2.47, 8.11, 38.23], [-2.8, 4.9, 38.14], [-7.38, 2.54, 37.98], [-9.22, 1.91, 37.93], [-11.92, 8.39, 37.93], [-0.63, 7.62, 37.85], [-11.99, 3.77, 37.62], [-3.33, 0.57, 37.57], [-0.85, 3.18, 37.39], [-4.86, 0.08, 37.35], [-10.41, 3.41, 37.36], [-9.48, 6.5, 37.1], [-8.42, 7.75, 37.07], [-1.63, 4.58, 37.06], [-0.57, 5.83, 37.02], [-14.3, 0.13, 36.77], [-5.18, 3.46, 36.77], [-9.2, 0.37, 36.73], [-6.72, 2.97, 36.55], [-12.72, 8.56, 36.51], [-9.42, 4.7, 36.28], [-12.78, 3.93, 36.2], [-0.83, 1.63, 36.2], [-2.67, 1.0, 36.14], [-7.25, 7.43, 35.99], [-7.58, 4.21, 35.9], [-13.73, 5.59, 35.78], [-12.53, 7.12, 35.74], [-5.88, 8.77, 35.68], [-12.05, 0.95, 35.59], [-2.32, 4.4, 35.59], [-6.76, 1.72, 35.5], [-4.19, 4.03, 35.22], [-10.18, 0.78, 35.1], [-6.93, 5.79, 34.97], [-12.93, 2.54, 34.85], [-10.35, 4.85, 34.57], [-0.13, 2.18, 34.48], [-5.06, 5.63, 34.48], [-11.23, 6.58, 34.39], [-4.57, 8.24, 34.32], [-3.38, 0.99, 34.3], [-9.53, 2.36, 34.17], [-9.86, 7.93, 34.08], [-14.44, 5.58, 33.93], [-1.63, 4.95, 33.87], [-4.33, 2.64, 33.87], [-7.69, 1.87, 33.79], [-4.39, 6.8, 33.56], [-10.39, 3.6, 33.52], [-7.91, 6.21, 33.34], [-11.93, 3.12, 33.3], [-2.81, 6.44, 33.31], [-1.89, 0.75, 33.05], [-0.83, 2.0, 33.01], [-8.69, 7.61, 33.0], [-7.63, 0.08, 32.97], [-6.7, 3.16, 32.71], [-12.25, 6.49, 32.72], [-1.6, 3.4, 32.68], [-13.78, 6.01, 32.5], [-5.11, 2.79, 32.43], [-1.87, 7.73, 32.16], [-5.12, 7.02, 32.12], [-7.86, 4.66, 32.18], [-9.71, 4.07, 32.13], [-14.28, 1.67, 31.98], [-0.0, 7.26, 31.89], [-6.21, 8.6, 31.66], [-4.97, 1.35, 31.65], [-12.99, 3.05, 31.59], [-4.42, 3.95, 31.49], [-9.33, 7.46, 31.51], [-13.8, 4.81, 31.39], [-11.21, 7.25, 31.32], [-2.51, 3.78, 30.99], [-13.97, 0.04, 31.02], [-5.2, 5.63, 30.81], [-2.72, 7.77, 30.35], [-7.1, 5.43, 30.59], [-12.07, 8.76, 30.52], [-3.68, 0.72, 30.31], [-11.61, 2.57, 30.24], [-10.51, 4.16, 30.39], [-1.87, 5.31, 29.86], [-2.25, 2.05, 30.12], [-6.82, 8.3, 29.82], [-8.75, 7.86, 29.65], [-11.27, 5.94, 29.9], [-14.66, 4.95, 29.6], [-11.37, 1.09, 29.55], [-2.73, 6.57, 29.26], [-0.22, 0.38, 29.34], [-4.25, 5.96, 29.12], [-9.8, 0.74, 29.28], [-8.84, 3.79, 29.43], [-7.74, 5.0, 29.17], [-1.0, 1.82, 29.06], [-14.55, 3.01, 29.33], [-13.66, 6.44, 28.69], [-4.61, 0.39, 28.58], [-8.73, 6.19, 28.56], [-6.21, 0.04, 28.39], [-12.12, 5.95, 28.53], [-8.57, 2.09, 28.39], [-12.26, 1.1, 28.16], [-13.62, 8.42, 28.1], [-2.22, 7.03, 27.74], [-6.69, 4.47, 28.12], [-7.0, 1.3, 27.84], [-12.98, 2.89, 27.96], [-11.78, 4.47, 27.98], [-4.87, 4.57, 28.01], [-11.52, 6.98, 27.36], [-1.63, 1.67, 27.6], [-6.38, 7.56, 27.3], [-3.45, 1.41, 27.44], [-9.85, 4.81, 27.72]], "largest_force_eV_per_A": 0.024}, "notes_on_the_results": {"warnings": ["Alone, the slab of SiO₂ has states deep in its gap, as a face that isn't fully reconstructed does. Its bare levels, the dipole and the work may therefore be far from a real surface's, and so may the line-up where the crystals hardly bond.", "Zn₂SiO₄'s bare levels, and so the dipole, are those of its partly filled plane, and may be far from a real surface's. So may the line-up, where the crystals hardly bond.", "The joined cell has rearranged, moving an atom of Zn in Zn₂SiO₄ by 2.2 Å, and another search could end elsewhere.", "Alone, the slab of SiO₂ has rearranged, moving an atom of Si by 1.9 Å. Its bare levels are that slab's, and the work is measured against it.", "Alone, the slab of Zn₂SiO₄ has rearranged, moving an atom of Zn by 1.3 Å. Its bare levels are that slab's, and the work is measured against it."]}, "run_times": ["structure search with the learned potential PET-MAD and D3 (390 atoms): 2,332 s on 16 vCPUs (Intel Xeon).", "r²SCAN+rVV10 potentials and edges of a bulk crystal in our DFT code, 2 runs (6 to 42 atoms): 6 to 16 s each on 16 vCPUs (AMD EPYC, Intel Xeon).", "HSE06 band edges of a bulk crystal in our DFT code (6 atoms): 8 s on 16 vCPUs (AMD EPYC).", "HSE06 band edges of a bulk crystal in our DFT code (42 atoms): 19 s on 60 vCPUs (AMD EPYC).", "r²SCAN+rVV10 relaxation of a slab in our DFT code, 6 runs (180 to 390 atoms): 380 to 1,648 s each on 16 vCPUs (Intel Xeon).", "r²SCAN+rVV10 single point of a slab in our DFT code, 2 runs (390 atoms): 308 to 398 s each on 60 vCPUs (Intel Xeon).", "r²SCAN+rVV10 single point of a slab in our DFT code, 3 runs (180 to 210 atoms): 150 to 400 s each on 16 vCPUs (Intel Xeon)."]}